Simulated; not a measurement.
{"material": "P-3m1 NiTe₂(0001) on Ibam SiS₂(110)", "family": "metals on semiconductors and insulators", "design": {"substrate": "SiS2", "film": "NiTe2", "fit": 1}, "method": "One abrupt interface between two stoichiometric slabs in vacuum, at 0 K, with the film strained to the substrate. Indices are on the axes of each space group's standard setting. Each crystal was relaxed beforehand in r²SCAN+rVV10 in VASP. The learned potential PET-MAD ranked its faces and endings, and with D3 chose the arrangement, and but for magnetic metals and some other magnets set the film's thinning and inner displacements and each slab's far face, which DFT holds as they are. r²SCAN+rVV10 in our DFT code (PAW, 480 eV, dipole correction) relaxed up to 6 Å on each side of the interface, and the same atoms of each slab alone, for up to three pairs of endings. The values are those of the pair with the highest work of separation less the cost of its two cuts, which is the potential's less what the bare slabs gain in DFT. Band edges are those of the unstrained bulk crystals in HSE06, plus any spin–orbit shift from r²SCAN in VASP, lined up by the atoms' potentials in each slab's middle, and followed to the interface along any field there.", "check_against_measurements": {"summary": "The barriers were compared with published measurements on 249 pairs, whatever face was measured and with a pair's two barriers related by its measured gap, and were 0.45 eV off for electrons and 0.53 for holes (root mean square), with the largest misses on wide gaps. Their differences between two substrates under one metal beat predicting none, though for electrons only narrowly without the gaps of over 5 eV, but those between two metals on one substrate didn't: they were 0.44 eV off against 0.38, though 70% of those measured at 0.2 eV or more had the right sign. The works were compared with those of 62 pairs, mostly from liquid drops on ceramics or glass and then raised by 28% (the median by which the solid metals' calculated surface energies exceed their liquids' measured surface tensions), and were 0.76 J/m² too high on average, most of all on nitrides, SiC and diamond, and their differences were worse than predicting none (1.04 against 0.54 J/m²). The dipole is unchecked. Where two metals' barriers were calculated to differ by 0.65 eV or more, the measured difference was typically a third of that, so a ranking of metals is the calculation's, and may not hold in real contacts. The 25 electron barriers that were calculated at 0.6 eV or less, with 1.5 eV or more for holes, were 0.5 eV too low on average. About a fifth of the library was added after this comparison: most of its magnets, ordered alloys and semimetals, every crystal of over 24 atoms, and those with Pr, Nd or a noble gas. Eleven electron barriers with those metals, seven of them Cr's, were then 0.77 eV off, or 0.43 without Cr on BN, which was 2.2 eV too low. Three more were stopped unfinished.", "properties": {"electron barrier": {"bar": "missed, with an error in a change of substrate of 0.63 eV, against a bar of 0.40 and 1.31 for predicting no change", "least_change_taken_as_resolved": "0.65 eV"}, "hole barrier": {"bar": "missed, with an error in a change of substrate of 0.80 eV, against a bar of 0.40 and 1.71 for predicting no change", "least_change_taken_as_resolved": "0.8 eV"}}, "failed": {"a barrier's change between two metals on one substrate": "an error of 0.44 eV, against a bar of 0.40 and 0.38 for predicting no change", "work of separation": "an error in a change of 1.04 J/m², against a bar of 0.45 and 0.54 for predicting no change"}}, "known_limit": "Against measurements of liquid metals on crystals with a gap, this method's works of separation did worse than predicting no change. They are those of ideal, clean faces, and can be many times the measured ones, above all on diamond, SiC and nitrides. Our DFT code often warns that a k-mesh, which is shifted off Γ, lacks the crystal's symmetry. For 107 bulk crystals with that warning, the HSE06 gaps were within 0.1 eV of VASP's. Its effect on the slabs is untested.", "warnings": ["Nothing tests how far the two crystals would react in time, or whether this interface could be grown. Other faces, endings or oxygen contents can give very different values."], "substrate": {"formula": "SiS2", "space_group": "Ibam", "lattice_lengths_A": [5.58, 9.494, 5.525], "face": "(110)", "cells_in_the_ending": 1, "outer_planes_before_relaxing": "S, S at 1.1 Å, Si₂ at 1.6 Å, S at 2.0 Å", "on_the_relaxed_bare_face": "each element's outermost atom lies at a depth of 0.0 Å for S and 1.6 Å for Si", "hse06_gap_eV": 3.88, "r2scan_rvv10_gap_without_spin_orbit_coupling_eV": 3.13, "spin_orbit_coupling_included": false, "bare_ionisation_energy_eV": 6.87, "bare_electron_affinity_eV": 2.99}, "film": {"formula": "NiTe2", "space_group": "P-3m1", "lattice_lengths_A": [3.849, 3.849, 5.288], "face": "(0001)", "cells_in_the_ending": 1, "outer_planes_before_relaxing": "Te, Ni at 1.3 Å, Te at 2.6 Å", "on_the_relaxed_bare_face": "each element's outermost atom lies at a depth of 0.0 Å for Te and 1.3 Å for Ni", "note": "The lattice lengths are the unstrained crystal's, and the bare levels the strained film's.", "bare_work_function_eV": 4.67}, "fit": "12 cells of NiTe₂(0001) on 5 of SiS₂(110), with [5-4-10] along [1-13], in 152.1 Å² and 228 atoms; the film is strained by +1.3% and −2.5% in the plane and +1.0% along its normal", "values": {"electron_barrier_eV": 1.53, "hole_barrier_eV": 2.34, "work_of_separation_J_per_m2": 0.17, "shortest_distance_across_A": 3.42, "interface_dipole_eV": 0.15}, "standard_errors": {}, "definitions": {"electron_barrier_eV": "The substrate's conduction edge less the Fermi level.", "hole_barrier_eV": "The Fermi level less the substrate's valence edge.", "work_of_separation_J_per_m2": "The energy to part the interface into two relaxed slabs, with the film still strained.", "shortest_distance_across_A": "The shortest distance between an atom of the substrate and one of the film.", "interface_dipole_eV": "How far joining raises the film's levels against the substrate's, from where a common vacuum level puts them."}, "search": ["the learned potential PET-MAD, with D3's dispersion, relaxed 32 placings, and has a work of separation of 0.19 J/m² for this one", "SiS₂ ends, before relaxing and in one cell of its face, in S, S at 1.1 Å, Si₂ at 1.6 Å, S at 2.0 Å", "NiTe₂ ends, before relaxing and in one cell of its face, in Te, Ni at 1.3 Å, Te at 2.6 Å"], "other_endings": [], "bonding": "shortest distance across 3.42 Å (Te–S, the film's atom first); contacts within 1.17 times their covalent radii and 0.7 Å of both atoms' shortest: none", "structure": {"cell_A": [[-8.287, -5.506, 0.0], [11.049, -11.012, 0.0], [0.0, 0.0, 48.0]], "symbols": "S S Si Si S S S S Si Si S S S S Si Si S S S S Si Si S S S S Si Si S S S S Si Si S S S S Si Si S S S S Si Si S S S S Si Si S S S S Si Si S S S S Si Si S S S S Si Si S S S S Si Si S S S S Si Si S S S S Si Si S S S S Si Si S S S S Si Si S S S S Si Si S S S S Si Si S S S S Si Si S S Te Ni Te Te Ni Te Te Ni Te Te Ni Te Te Ni Te Te Ni Te Te Ni Te Te Ni Te Te Ni Te Te Ni Te Te Ni Te Te Ni Te Te Ni Te Te Ni Te Te Ni Te Te Ni Te Te Ni Te Te Ni Te Te Ni Te Te Ni Te Te Ni Te Te Ni Te Te Ni Te Te Ni Te Te Ni Te Te Ni Te Te Ni Te Te Ni Te Te Ni Te Te Ni Te Te Ni Te Te Ni Te Te Ni Te Te Ni Te Te Ni Te Te Ni Te", "substrate_atoms": 120, "positions_from_the_learned_potential_A": [[-0.0, -8.38, 6.94], [2.76, -6.49, 8.18], [-1.38, -8.07, 8.54], [1.38, -8.07, 8.54], [2.76, -9.66, 8.88], [-0.0, -7.75, 10.13], [2.76, -5.74, 11.82], [2.76, -9.3, 12.96], [4.14, -10.86, 13.39], [1.38, -10.86, 13.39], [0.0, -6.92, 13.83], [0.0, -10.48, 14.97], [2.76, -8.57, 16.63], [0.0, -6.62, 17.77], [1.38, -8.18, 18.2], [-1.38, -8.18, 18.2], [0.0, -9.75, 18.64], [2.76, -7.79, 19.78], [0.04, -5.81, 21.49], [-0.04, -9.43, 22.55], [1.39, -10.96, 22.93], [4.16, -10.92, 23.07], [2.74, -7.07, 23.5], [2.68, -10.53, 24.57], [-2.76, -2.88, 6.94], [-0.0, -0.98, 8.18], [6.9, -13.58, 8.54], [-1.39, -2.56, 8.54], [-0.0, -4.15, 8.88], [-2.77, -2.24, 10.13], [0.0, -0.23, 11.82], [0.0, -3.79, 12.96], [1.38, -5.36, 13.39], [-1.38, -5.36, 13.39], [8.29, -12.43, 13.83], [-2.76, -4.98, 14.97], [0.0, -3.06, 16.63], [8.29, -12.13, 17.77], [-1.38, -2.68, 18.2], [6.91, -13.69, 18.2], [-2.76, -4.24, 18.64], [-0.0, -2.29, 19.79], [8.24, -11.35, 21.46], [-2.75, -3.89, 22.65], [-1.38, -5.47, 23.04], [1.39, -5.47, 23.1], [0.03, -1.55, 23.4], [-0.03, -5.12, 24.66], [5.52, -8.38, 6.94], [-0.0, -11.99, 8.18], [4.14, -8.07, 8.54], [6.9, -8.07, 8.54], [8.28, -9.66, 8.88], [5.52, -7.75, 10.13], [0.0, -11.24, 11.82], [8.29, -9.3, 12.96], [9.67, -10.86, 13.39], [6.91, -10.86, 13.39], [5.52, -6.92, 13.83], [5.52, -10.48, 14.97], [8.29, -8.57, 16.63], [5.52, -6.62, 17.77], [6.91, -8.18, 18.2], [4.14, -8.18, 18.2], [5.52, -9.75, 18.64], [0.0, -13.31, 19.78], [5.47, -5.86, 21.41], [5.56, -9.35, 22.75], [6.93, -10.96, 23.09], [9.7, -10.99, 22.98], [0.06, -12.59, 23.31], [8.39, -10.61, 24.61], [2.76, -2.88, 6.94], [-2.77, -6.49, 8.18], [1.38, -2.56, 8.54], [-4.15, -8.07, 8.54], [-2.76, -9.66, 8.88], [-5.53, -7.75, 10.13], [-2.76, -5.74, 11.82], [-2.76, -9.3, 12.96], [-1.38, -10.86, 13.39], [4.14, -5.36, 13.39], [-5.52, -6.92, 13.83], [2.76, -4.98, 14.97], [-2.76, -8.57, 16.63], [-5.52, -6.62, 17.77], [-4.14, -8.18, 18.2], [1.38, -2.68, 18.2], [2.76, -4.24, 18.64], [-2.76, -7.8, 19.79], [-5.49, -5.86, 21.41], [2.8, -3.9, 22.79], [4.15, -5.54, 23.06], [-1.37, -11.06, 22.93], [-2.76, -7.05, 23.46], [-2.68, -10.81, 24.59], [2.76, -13.89, 6.94], [5.52, -11.99, 8.18], [1.38, -13.58, 8.54], [4.14, -13.58, 8.54], [-5.53, -4.15, 8.88], [2.76, -13.26, 10.13], [5.52, -11.24, 11.82], [-5.52, -3.79, 12.96], [-4.14, -5.36, 13.39], [-6.91, -5.36, 13.39], [2.76, -12.43, 13.83], [2.76, -15.99, 14.97], [5.52, -14.07, 16.63], [2.76, -12.13, 17.77], [4.14, -13.69, 18.2], [1.38, -13.69, 18.2], [2.76, -15.25, 18.64], [5.53, -13.31, 19.79], [2.85, -11.3, 21.42], [2.78, -14.91, 22.57], [-6.89, -5.48, 22.96], [-4.13, -5.47, 23.01], [5.52, -12.49, 23.57], [-5.53, -5.07, 24.56], [8.49, -9.09, 41.06], [9.12, -11.22, 39.72], [2.39, -15.17, 38.42], [8.58, -9.02, 35.68], [9.21, -11.15, 34.36], [2.47, -15.12, 33.04], [8.65, -8.97, 30.28], [9.29, -11.1, 28.97], [2.56, -15.06, 27.61], [5.73, -6.34, 41.06], [6.36, -8.46, 39.72], [-0.37, -12.42, 38.42], [5.82, -6.27, 35.68], [6.45, -8.4, 34.36], [-0.29, -12.36, 33.04], [5.91, -6.2, 30.3], [6.52, -8.32, 29.01], [-0.21, -12.29, 27.64], [1.12, -10.93, 41.06], [1.76, -13.05, 39.72], [3.31, -11.5, 38.42], [1.22, -10.86, 35.68], [1.84, -12.99, 34.36], [3.39, -11.45, 33.04], [1.29, -10.81, 30.27], [1.92, -12.94, 28.98], [3.53, -11.41, 27.72], [4.81, -10.01, 41.06], [5.44, -12.13, 39.72], [7.0, -10.59, 38.42], [4.9, -9.94, 35.68], [5.53, -12.07, 34.36], [7.07, -10.53, 33.04], [4.97, -9.87, 30.31], [5.61, -12.02, 29.07], [7.11, -10.46, 27.72], [2.97, -3.59, 41.06], [3.6, -5.71, 39.72], [-3.13, -9.67, 38.42], [3.06, -3.52, 35.68], [3.68, -5.65, 34.36], [-3.06, -9.61, 33.04], [3.12, -3.46, 30.31], [3.78, -5.58, 29.01], [-2.97, -9.49, 27.72], [-1.64, -8.18, 41.06], [-1.0, -10.3, 39.72], [0.55, -8.75, 38.42], [-1.55, -8.11, 35.68], [-0.92, -10.24, 34.36], [0.63, -8.69, 33.04], [-1.46, -8.04, 30.29], [-0.83, -10.17, 28.98], [0.73, -8.63, 27.62], [2.04, -7.26, 41.06], [2.68, -9.38, 39.72], [4.24, -7.83, 38.42], [2.14, -7.19, 35.68], [2.76, -9.32, 34.36], [4.31, -7.78, 33.04], [2.21, -7.14, 30.27], [2.85, -9.26, 28.98], [4.4, -7.7, 27.65], [0.2, -0.83, 41.06], [0.84, -2.96, 39.72], [-5.89, -6.92, 38.42], [0.29, -0.76, 35.68], [0.92, -2.89, 34.36], [-5.82, -6.86, 33.04], [0.37, -0.71, 30.27], [1.0, -2.85, 28.99], [-5.73, -6.81, 27.68], [-4.4, -5.42, 41.06], [-3.77, -7.54, 39.72], [-2.21, -6.0, 38.42], [-4.31, -5.35, 35.68], [-3.68, -7.48, 34.36], [-2.13, -5.94, 33.04], [-4.25, -5.27, 30.31], [-3.61, -7.4, 29.04], [-2.07, -5.87, 27.66], [-0.72, -4.5, 41.06], [-0.08, -6.63, 39.72], [1.47, -5.08, 38.42], [-0.63, -4.44, 35.68], [0.0, -6.56, 34.36], [1.55, -5.02, 33.04], [-0.55, -4.39, 30.28], [0.09, -6.51, 28.96], [1.68, -4.96, 27.67], [3.89, -13.68, 41.06], [-6.53, -4.79, 39.72], [6.08, -14.26, 38.42], [3.98, -13.61, 35.68], [-6.44, -4.73, 34.36], [6.15, -14.2, 33.04], [4.03, -13.57, 30.3], [-6.37, -4.67, 28.98], [6.25, -14.1, 27.67], [7.57, -12.76, 41.06], [-2.85, -3.87, 39.72], [-1.29, -2.33, 38.42], [7.66, -12.69, 35.68], [-2.76, -3.81, 34.36], [-1.21, -2.27, 33.04], [7.76, -12.64, 30.31], [-2.68, -3.75, 29.0], [-1.12, -2.21, 27.63]], "relaxed_positions_A": [[-0.0, -8.38, 6.94], [2.76, -6.49, 8.18], [-1.38, -8.07, 8.54], [1.38, -8.07, 8.54], [2.76, -9.66, 8.88], [-0.0, -7.75, 10.13], [2.76, -5.74, 11.82], [2.76, -9.3, 12.96], [4.14, -10.86, 13.39], [1.38, -10.86, 13.39], [0.0, -6.92, 13.83], [0.0, -10.48, 14.97], [2.76, -8.57, 16.63], [0.0, -6.62, 17.77], [1.38, -8.18, 18.2], [-1.38, -8.18, 18.2], [0.0, -9.75, 18.64], [2.76, -7.8, 19.78], [0.03, -5.82, 21.46], [-0.04, -9.43, 22.51], [1.39, -10.96, 22.91], [4.16, -10.92, 23.05], [2.75, -7.07, 23.47], [2.69, -10.53, 24.54], [-2.76, -2.88, 6.94], [-0.0, -0.98, 8.18], [6.9, -13.58, 8.54], [-1.39, -2.56, 8.54], [-0.0, -4.15, 8.88], [-2.77, -2.24, 10.13], [0.0, -0.23, 11.82], [0.0, -3.79, 12.96], [1.38, -5.36, 13.39], [-1.38, -5.36, 13.39], [8.29, -12.43, 13.83], [-2.76, -4.98, 14.97], [0.0, -3.06, 16.63], [8.29, -12.13, 17.77], [-1.38, -2.68, 18.2], [6.91, -13.69, 18.2], [-2.76, -4.24, 18.64], [-0.0, -2.3, 19.78], [8.24, -11.36, 21.43], [-2.74, -3.89, 22.64], [-1.37, -5.48, 23.04], [1.39, -5.48, 23.07], [0.03, -1.54, 23.38], [-0.02, -5.13, 24.64], [5.52, -8.38, 6.94], [-0.0, -11.99, 8.18], [4.14, -8.07, 8.54], [6.9, -8.07, 8.54], [8.28, -9.66, 8.88], [5.52, -7.75, 10.13], [0.0, -11.24, 11.82], [8.29, -9.3, 12.96], [9.67, -10.86, 13.39], [6.91, -10.86, 13.39], [5.52, -6.92, 13.83], [5.52, -10.48, 14.97], [8.29, -8.57, 16.63], [5.52, -6.62, 17.77], [6.91, -8.18, 18.2], [4.14, -8.18, 18.2], [5.52, -9.75, 18.64], [0.0, -13.31, 19.78], [5.47, -5.87, 21.38], [5.56, -9.35, 22.72], [6.93, -10.96, 23.08], [9.69, -10.99, 22.95], [0.06, -12.58, 23.3], [8.39, -10.61, 24.59], [2.76, -2.88, 6.94], [-2.77, -6.49, 8.18], [1.38, -2.56, 8.54], [-4.15, -8.07, 8.54], [-2.76, -9.66, 8.88], [-5.53, -7.75, 10.13], [-2.76, -5.74, 11.82], [-2.76, -9.3, 12.96], [-1.38, -10.86, 13.39], [4.14, -5.36, 13.39], [-5.52, -6.92, 13.83], [2.76, -4.98, 14.97], [-2.76, -8.57, 16.63], [-5.52, -6.62, 17.77], [-4.14, -8.18, 18.2], [1.38, -2.68, 18.2], [2.76, -4.24, 18.64], [-2.76, -7.8, 19.78], [-5.48, -5.86, 21.39], [2.8, -3.91, 22.73], [4.16, -5.53, 23.03], [-1.37, -11.05, 22.91], [-2.76, -7.04, 23.45], [-2.68, -10.78, 24.56], [2.76, -13.89, 6.94], [5.52, -11.99, 8.18], [1.38, -13.58, 8.54], [4.14, -13.58, 8.54], [-5.53, -4.15, 8.88], [2.76, -13.26, 10.13], [5.52, -11.24, 11.82], [-5.52, -3.79, 12.96], [-4.14, -5.36, 13.39], [-6.91, -5.36, 13.39], [2.76, -12.43, 13.83], [2.76, -15.99, 14.97], [5.52, -14.07, 16.63], [2.76, -12.13, 17.77], [4.14, -13.69, 18.2], [1.38, -13.69, 18.2], [2.76, -15.25, 18.64], [5.52, -13.31, 19.78], [2.86, -11.31, 21.4], [2.78, -14.92, 22.51], [-6.89, -5.47, 22.94], [-4.13, -5.47, 23.0], [5.52, -12.49, 23.55], [-5.54, -5.06, 24.54], [8.48, -9.07, 41.01], [9.12, -11.19, 39.67], [2.39, -15.15, 38.38], [8.57, -9.0, 35.63], [9.2, -11.13, 34.31], [2.46, -15.09, 33.0], [8.65, -8.97, 30.3], [9.29, -11.09, 28.99], [2.57, -15.06, 27.65], [5.72, -6.32, 41.01], [6.35, -8.44, 39.67], [-0.38, -12.4, 38.38], [5.81, -6.25, 35.63], [6.44, -8.38, 34.31], [-0.3, -12.34, 33.0], [5.9, -6.2, 30.32], [6.52, -8.33, 29.03], [-0.2, -12.3, 27.67], [1.12, -10.91, 41.01], [1.75, -13.03, 39.67], [3.31, -11.48, 38.38], [1.21, -10.84, 35.63], [1.83, -12.97, 34.31], [3.38, -11.42, 33.0], [1.29, -10.8, 30.29], [1.92, -12.94, 29.01], [3.53, -11.41, 27.75], [4.8, -9.99, 41.01], [5.43, -12.11, 39.67], [6.99, -10.56, 38.38], [4.89, -9.92, 35.63], [5.52, -12.05, 34.31], [7.07, -10.51, 33.0], [4.96, -9.87, 30.33], [5.61, -12.02, 29.09], [7.11, -10.47, 27.75], [2.96, -3.56, 41.01], [3.59, -5.69, 39.67], [-3.14, -9.65, 38.38], [3.05, -3.5, 35.63], [3.68, -5.62, 34.31], [-3.06, -9.59, 33.0], [3.12, -3.46, 30.32], [3.78, -5.58, 29.04], [-2.97, -9.5, 27.76], [-1.65, -8.15, 41.01], [-1.01, -10.28, 39.67], [0.54, -8.73, 38.38], [-1.56, -8.08, 35.63], [-0.93, -10.21, 34.31], [0.62, -8.67, 33.0], [-1.46, -8.04, 30.31], [-0.83, -10.17, 29.01], [0.72, -8.64, 27.65], [2.04, -7.24, 41.01], [2.67, -9.36, 39.67], [4.23, -7.81, 38.38], [2.13, -7.17, 35.63], [2.76, -9.3, 34.31], [4.3, -7.75, 33.0], [2.2, -7.14, 30.3], [2.85, -9.26, 29.0], [4.41, -7.71, 27.68], [0.2, -0.81, 41.01], [0.83, -2.93, 39.67], [-5.9, -6.89, 38.38], [0.29, -0.74, 35.63], [0.91, -2.87, 34.31], [-5.83, -6.84, 33.0], [0.36, -0.71, 30.29], [1.0, -2.84, 29.02], [-5.72, -6.82, 27.71], [-4.41, -5.4, 41.01], [-3.78, -7.52, 39.67], [-2.22, -5.98, 38.38], [-4.32, -5.33, 35.63], [-3.69, -7.46, 34.31], [-2.14, -5.92, 33.0], [-4.25, -5.27, 30.32], [-3.61, -7.4, 29.06], [-2.07, -5.87, 27.69], [-0.73, -4.48, 41.01], [-0.09, -6.6, 39.67], [1.47, -5.06, 38.38], [-0.63, -4.41, 35.63], [-0.01, -6.54, 34.31], [1.54, -5.0, 33.0], [-0.56, -4.39, 30.29], [0.09, -6.51, 28.98], [1.69, -4.96, 27.7], [3.88, -13.66, 41.01], [-6.54, -4.77, 39.67], [6.07, -14.23, 38.38], [3.97, -13.59, 35.63], [-6.45, -4.71, 34.31], [6.14, -14.18, 33.0], [4.03, -13.57, 30.32], [-6.37, -4.67, 29.0], [6.25, -14.11, 27.71], [7.56, -12.74, 41.01], [-2.85, -3.85, 39.67], [-1.3, -2.31, 38.38], [7.65, -12.67, 35.63], [-2.77, -3.79, 34.31], [-1.22, -2.25, 33.0], [7.75, -12.64, 30.33], [-2.68, -3.74, 29.02], [-1.12, -2.21, 27.67]], "largest_force_eV_per_A": 0.034}, "run_times": ["structure search with the learned potential PET-MAD and D3 (228 atoms): 533 s on 16 vCPUs (AMD EPYC).", "r²SCAN+rVV10 potentials and edges of a bulk crystal in our DFT code (6 atoms): 4 s on 16 vCPUs (AMD EPYC).", "HSE06 band edges of a bulk crystal in our DFT code (6 atoms): 7 s on 16 vCPUs (AMD EPYC).", "r²SCAN+rVV10 relaxation of a slab in our DFT code, 3 runs (108 to 228 atoms): 127 to 688 s each on 16 vCPUs (AMD EPYC).", "r²SCAN+rVV10 single point of a slab in our DFT code, 3 runs (108 to 228 atoms): 86 to 567 s each on 16 vCPUs (AMD EPYC)."]}